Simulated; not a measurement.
{"formula": "Au2F", "space_group": "C2", "property": "plasma frequency and Fermi velocity", "method": {"name": "r²SCAN", "program": "The DFT code and BoltzTraP2 26.3.1", "known_error": "In our tests on 28 metals, its plasma frequencies missed the measured ones by 13% in the median and were mostly too high, most of all in the magnets Fe and FeSn, at 1.7 and 2.6 times the measured."}, "notes": ["BoltzTraP2 interpolated the bands from 2210 irreducible k-points. The sums over the Fermi surface are at 300 K, without spin–orbit coupling. The plasma frequency is Drude's, unscreened. All electrons are taken to have one mean free path λ, which isn't calculated. Correlations that make electrons heavier are left out."], "values": {"plasma_frequency_eV": 5.21, "rms_fermi_velocity_1e5_m_per_s": 7.86, "resistivity_times_mean_free_path_1e-16_ohm_m2": 17.3, "lowest_plasma_frequency_eV": 2.53, "highest_plasma_frequency_eV": 6.32, "resistivity_times_mean_free_path_along_best_axis_1e-16_ohm_m2": 12.3, "resistivity_times_mean_free_path_along_worst_axis_1e-16_ohm_m2": 38.5}, "structure": {"cell": {"a": 5.04, "b": 2.868, "c": 6.902, "beta": 109.41}, "sites": [["Au", "4c", 0.0002, 0, 0.6881], ["F", "2a", 0, 0.0398, 0]], "relaxed_in": "r²SCAN", "starting_structure": "a guess, made by putting other elements into another crystal's structure, and relaxing or resizing it with learned potentials"}, "ground_state": {"method": "r²SCAN", "program": "dft", "energy_above_hull_meV_per_atom": 34, "magnetic_order": "none"}, "notes_on_the_results": {"notes": ["The plasma frequency is 6.32 eV along b, 5.91 along a and 2.53 normal to the ab plane, with a root mean square of 5.21. On their own k-mesh, these sums have 0.26 states per eV and atom at the Fermi level.", "The resistivity times λ is 12.3 × 10⁻¹⁶ Ω m² along b, 15.1 at 9° from a and 38.5 at 9° from the normal to the ab plane, with a harmonic mean of 17.3.", "The remaining notes are on the crystal's structure and ground state.", "The crystal's relaxation began in space group P1 with 3 atoms in the primitive cell, and ended within 0.03 Å of the higher symmetry of space group C2."]}, "run_times": {"this_property": ["r²SCAN single point with band energies, 2 runs (3 atoms, 980 k-points): 25 s (bands at 772 k-points) and 35 s (bands at 320 k-points) on 4 vCPUs (AMD EPYC).", "r²SCAN single point with band energies (3 atoms, 980 k-points, bands at 2,210 k-points): 18 s on 16 vCPUs (AMD EPYC).", "BoltzTraP2, band interpolation and Boltzmann transport, 2 runs (3 atoms, 3 bands): 11 s (772 irreducible k-points) and 21 s (2,210 irreducible k-points) on 4 vCPUs (Intel Xeon).", "Together these used 11 vCPU-minutes."]}}